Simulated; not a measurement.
{"series": "Diffusion of P in place of Si, with one Si vacancy, along grain boundaries of WSi2 (C11b)", "what_changes": "the boundary", "about": "These values are gathered from the members' own records, and the series may have further members that aren't given here. A pair of members is compared in the methods that have both. The methods disagree on it if two put it in opposite orders, each by more than any stated margin, and it's otherwise too close to tell if one is within that margin. Signs are counted likewise. A percentage is null where the mean size is within the margin. Agreement between methods doesn't show that they're right.", "quantities": [{"quantity": "migration barrier in the easiest direction, in eV", "methods_and_checks": ["r²SCAN forms and saddles in the DFT code, from a learned potential's search, with the other methods as single points on those structures, scaled to their own lattices. They're at 0 K, with one defect in a small periodic cell. Each migration barrier counts from the lowest state in its own cell, so a boundary that binds the mover can have a higher one than the crystal and still carry more. A migration barrier leaves out the cost of forming the defect. Antisites weren't sought beside a guest, while one of the host's own defects stands for any small group that was found with that atom less or more. Too few measurements could be compared to pass or fail our migration barriers in conducting compounds. The mean error of r²SCAN was 1.56 eV for 3 loosely measured activation energies of guests in films of TiN (205% of their size, with all of ours too high). Such measurements disagree widely, and a film may have open gaps between its grains."], "members": [{"member": "(103)[010] symmetric tilt boundary", "r²SCAN": 1.68, "PBEsol": 1.65, "RPBE": 1.56}, {"member": "(211) twin boundary", "r²SCAN": 1.36, "PBEsol": 1.38, "RPBE": 1.24}, {"member": "(112)[1-10] symmetric tilt boundary", "r²SCAN": 1.94, "PBEsol": 2.02, "RPBE": 1.83}, {"member": "(114)[1-10] symmetric tilt boundary", "r²SCAN": 1.55, "PBEsol": 1.49, "RPBE": 1.4}], "agreement": {"margin": 0.05, "all methods": {"on_each_member's_sign": {"agree": 4, "disagree": 0}, "on_each_pair's_order": {"agree": 6, "disagree": 0}}, "PBEsol against r²SCAN": {"on_each_member's_sign": {"agree": 4, "disagree": 0}, "on_each_pair's_order": {"agree": 6, "disagree": 0}, "mean_difference": 0.0025, "mean_absolute_difference_as_percent_of_the_mean_size": 2.9, "mean_absolute_difference_in_changes_between_members_as_percent_of_their_mean_size": 25.1}, "RPBE against r²SCAN": {"on_each_member's_sign": {"agree": 4, "disagree": 0}, "on_each_pair's_order": {"agree": 6, "disagree": 0}, "mean_difference": -0.125, "mean_absolute_difference_as_percent_of_the_mean_size": 7.7, "mean_absolute_difference_in_changes_between_members_as_percent_of_their_mean_size": 6.4}}}, {"quantity": "segregation energy of the lowest state, in eV (negative where it's bound)"}, {"quantity": "migration barrier in the easiest direction less the perfect crystal's, in eV", "methods_and_checks": ["r²SCAN forms and saddles in the DFT code, from a learned potential's search, with the other methods as single points on those structures, scaled to their own lattices. They're at 0 K, with one defect in a small periodic cell. Each migration barrier counts from the lowest state in its own cell, so a boundary that binds the mover can have a higher one than the crystal and still carry more. A migration barrier leaves out the cost of forming the defect. Antisites weren't sought beside a guest, while one of the host's own defects stands for any small group that was found with that atom less or more. Too few measurements could be compared to pass or fail our migration barriers in conducting compounds. The mean error of r²SCAN was 1.56 eV for 3 loosely measured activation energies of guests in films of TiN (205% of their size, with all of ours too high). Such measurements disagree widely, and a film may have open gaps between its grains."], "members": [{"member": "(103)[010] symmetric tilt boundary", "r²SCAN": 0.71, "PBEsol": 0.69, "RPBE": 0.67}, {"member": "(211) twin boundary", "r²SCAN": 0.39, "PBEsol": 0.42, "RPBE": 0.35}, {"member": "(112)[1-10] symmetric tilt boundary", "r²SCAN": 0.97, "PBEsol": 1.07, "RPBE": 0.95}, {"member": "(114)[1-10] symmetric tilt boundary", "r²SCAN": 0.57, "PBEsol": 0.53, "RPBE": 0.51}], "agreement": {"margin": 0.05, "all methods": {"on_each_member's_sign": {"agree": 4, "disagree": 0}, "on_each_pair's_order": {"agree": 6, "disagree": 0}}, "PBEsol against r²SCAN": {"on_each_member's_sign": {"agree": 4, "disagree": 0}, "on_each_pair's_order": {"agree": 6, "disagree": 0}, "mean_difference": 0.0175, "mean_absolute_difference_as_percent_of_the_mean_size": 7.2, "mean_absolute_difference_in_changes_between_members_as_percent_of_their_mean_size": 25.0}, "RPBE against r²SCAN": {"on_each_member's_sign": {"agree": 4, "disagree": 0}, "on_each_pair's_order": {"agree": 6, "disagree": 0}, "mean_difference": -0.04, "mean_absolute_difference_as_percent_of_the_mean_size": 6.1, "mean_absolute_difference_in_changes_between_members_as_percent_of_their_mean_size": 6.4}}}, {"quantity": "activation energy of that mover's dilute flux in the easiest direction less the perfect crystal's, in eV (with the segregation energy counted)"}]}